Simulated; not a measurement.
{"reaction": "SiCl4 + SiH3 → SiCl3 + SiH3Cl", "what": "Abstraction in the gas: SiH3 takes Cl from Si.", "about": "One reaction of two uncharged molecules in the gas. The first is a precursor for atomic layer or chemical vapour deposition, a fragment of one or the product of its earlier exchanges, and the other a co-reactant, etchant, by-product or radical that it may meet. Such reactions run where doses overlap, and are only analogues of those on a surface. The reaction was listed by rule, so the same pair may react faster in another way, and its molecules may never have been made. Each is taken as a monomer, though some, such as BH3 and many of Al's, dimerise. Formulas show which atoms are joined, and no multiple bonds.", "method": {"program": "PySCF 2.15.1, in Gaussian basis sets with density fitting. Elements beyond Kr have scalar-relativistic core potentials, and lighter ones no relativity.", "search": "The learned potential OrbMol-v2 searched each molecule's shapes, conformers and spins. It sought the path from random guesses with the bonds half made, and by drawing the free molecules together, and followed each saddle down on both sides. Isomers of one complex are taken to interconvert freely.", "structures": "The lowest few forms of each molecule and the lowest path's saddles were relaxed in ωB97X-D3(BJ), in def2-TZVP with def2-SVP on C and H. So were that path's intermediates, and the reactants' complex and the deepest one where the potential binds them by over 34 kJ/mol, in one whole spin. That functional also gave the harmonic vibrations (by finite differences), the dipoles, the Mayer bond orders and the Hirshfeld charges, whose free atoms are spherical, spin-restricted Hartree–Fock ones.", "energies": "Single points on those structures in def2-TZVPD, with no counterpoise correction. ωB97M-V is the main method, and each molecule has the spin that is lowest in it. Open shells are unrestricted, and so is a singlet saddle, pair's complex or molecule with a partly filled d shell, where ωB97X-D3(BJ) finds that lower. Those states were tested for stability only in that functional, from which the others start. The d⁰ molecules of Cr, Ru and Os were tested too, unless a doubt says otherwise, but are taken as open shells only where all four functionals prefer that by 8 kJ/mol or more, since exact exchange favours it. Other singlet molecules are restricted and untested. r²SCAN has no exact exchange, and usually puts barriers too low. Spin–orbit coupling is left out, but for the levels of free O, OH and halogen atoms, which are from separate first-order PBE0 runs in our DFT code.", "CCSD(T)": "On restricted Hartree–Fock orbitals with a frozen core, in def2-TZVPP, plus MP2's change on going to def2-QZVPP. It isn't extrapolated to a complete basis. Transition metals' outer s and p shells, and the d shells of Ga to Br and In to I, are correlated in these valence bases with no counterpoise correction, which overbinds their saddles and complexes (by up to 26 kJ/mol, or 39%, in a few tests in MP2).", "thermal_terms": "Ideal gases at 1 bar, of rigid rotors with unscaled harmonic vibrations, each in one conformer. The entropy of modes under about 100 cm⁻¹ is damped by Grimme's formula. All the methods share these terms.", "rates": "Transition-state theory from the free reactants over each saddle, with Eckart's tunnelling. That is in series with their meeting, as hard spheres 5 Å across, and with the products' parting, by detailed balance with such a meeting (or for a single product, with its falling apart at kT/h). They're forward rates, in the limit of high pressure, with any complex in a steady state. An error of 10 kJ/mol changes one eightfold at 300 °C. The shared entropies' error can be tenfold too, and isn't in the spread."}, "known_errors": ["Against measurements on small molecules, ωB97M-V missed three of our five marks. Its reaction enthalpies are off by 7 kJ/mol on average (8%) in 27 cases with no transition metal, which passed, and by 20 (24%) in 14 with one, which missed. Its 16 rates of abstraction are off threefold on average, which passed. Its 12 other rates are off twentyfold, and their changes between like cases by 106%, which missed. The worst are its only two of transition metals: Ti(NMe2)4 with NH3 is ten million times too slow, for no known reason, and Fe(CO)4 with H2, which changes spin, 20,000 times too fast. Its 20 activation energies are off by 7 kJ/mol (42%), which missed. In that order CCSD(T), which lacks that Ti case, is off by 6%, 16%, elevenfold, eightfold and 21%. Four more cases have no calculated rate. Nearly all the rates are of silanes and germanes, and none is of Mo, W, Ru, Rh or Ir, nor of an exchange between centres, a silylation, an addition to an oxo or a transfer of O.", "In 47 random cases with a rate, most of them small, a separate search from other random starts gave one over ten times higher in 1 (2%), by 300,000 times, and over ten times lower in 2.", "DFT refines only the potential's lowest saddle for a stage, unless that fails. "], "molecules": {"SiCl4": {"spin": "singlet", "reacting_bonds": ["Si–Cl 2.02 Å, order 1.25"], "charges_e": ["Si +0.34"], "dipole_D": 0.01, "symmetry_number": 12}, "SiH3": {"spin": "doublet", "dipole_D": 0.01, "symmetry_number": 3}, "SiCl3": {"spin": "doublet", "dipole_D": 0.59, "symmetry_number": 3}, "SiH3Cl": {"spin": "singlet", "reacting_bonds": ["Si–Cl 2.05 Å, order 1.13"], "charges_e": ["Si +0.34"], "dipole_D": 1.34, "symmetry_number": 3}}, "reaction_enthalpy_at_298_K_kJ_mol": {"ωB97M-V": 2.6, "PW6B95-D3(BJ)": -4.6, "PBE0-D3(BJ)": -0.6, "r²SCAN-D4": -0.2, "CCSD(T)": 5.0, "range": "9.6 kJ/mol, of values near zero", "signs": "differ"}, "of_which_zero_point_kJ_mol": 7.2, "reaction_entropy_at_298_K_J_mol_K": 22.3, "ωB97M-V_reaction_free_energy_at_1_bar_kJ_mol": {"100 °C": -5.8, "200 °C": -7.8, "300 °C": -9.8, "400 °C": -11.8}, "paths": [{"whole_spin": "doublet", "tries": 192, "path": "The lowest found. A lower one may exist.", "stages": [{"saddle_between": "the reactants' complex and the products' complex, by descents in DFT", "imaginary_mode_cm-1": "443i", "enthalpy_over_the_free_reactants_at_298_K_kJ_mol": {"ωB97M-V": 70.9, "PW6B95-D3(BJ)": 55.1, "PBE0-D3(BJ)": 52.5, "r²SCAN-D4": 49.7, "CCSD(T)": 78.8, "range": "29.1 kJ/mol, 47% of their mean size", "signs": "agree"}, "of_which_zero_point_kJ_mol": 2.9, "entropy_at_298_K_J_mol_K": -114.9, "parting": ["Si–Cl 2.30 Å, order 0.77"], "forming": ["Si–Cl 2.38 Å, order 0.59"], "other_bonds_between_the_two": ["Si–Si 4.68 Å, order 0.15"], "charge_on_the_first_reactants_atoms_e": -0.09, "spin_on_them": 0.56, "structure_Å": "Cl 0.00 0.00 0.00; Si 1.73 0.74 -0.77; Cl 3.07 -0.78 -0.98; Cl 2.49 2.13 0.51; Cl 1.32 1.71 -2.81; Si 0.90 2.73 -4.92; H 2.21 3.00 -5.55; H 0.10 1.77 -5.72; H 0.14 3.98 -4.66"}]}], "rates": {"°C": [100, 200, 300, 400], "log10_rate_constant_cm3_per_molecule_and_s": {"ωB97M-V": [-22.4, -20.3, -18.9, -17.9], "PW6B95-D3(BJ)": [-20.2, -18.5, -17.4, -16.6], "PBE0-D3(BJ)": [-19.8, -18.3, -17.2, -16.4], "r²SCAN-D4": [-19.5, -18.0, -16.9, -16.2], "CCSD(T)": [-23.5, -21.2, -19.6, -18.5], "range": [4.0, 3.2, 2.7, 2.3]}, "ωB97M-V_log10_chance_per_collision": [-13.1, -11.0, -9.6, -8.6], "ωB97M-V_limited_at_300_°C_by": "a saddle", "ωB97M-V_tunnelling_factor_at_the_highest_saddle": [1.1, 1.1, 1.1, 1.0]}, "run_times": ["search over shapes, conformers and spins, with the learned potential OrbMol-v2, 4 runs (4 to 5 atoms): 10 to 13 s each on 4 vCPUs (AMD EPYC, Intel Xeon).", "ωB97X-D3(BJ) relaxations and vibrations, and single points in four functionals, in PySCF (5 atoms): 105 s on 8 vCPUs (AMD EPYC).", "ωB97X-D3(BJ) relaxations and vibrations, and single points in four functionals, in PySCF, 3 runs (4 to 5 atoms): 22 to 217 s each on 4 vCPUs (AMD EPYC).", "search for a reaction's path, with the learned potential OrbMol-v2, 2 runs (9 atoms): 103 to 213 s each on 16 vCPUs (AMD EPYC).", "ωB97X-D3(BJ) saddle search and vibrations, and single points in four functionals, in PySCF (9 atoms): 1,823 s on 8 vCPUs (AMD EPYC).", "CCSD(T) in a triple-zeta basis, and MP2 in that and a quadruple-zeta one, in PySCF (9 atoms): 2,145 s on 16 vCPUs (AMD EPYC).", "CCSD(T) in a triple-zeta basis, and MP2 in that and a quadruple-zeta one, in PySCF, 2 runs (4 to 5 atoms): 164 to 302 s each on 8 vCPUs (AMD EPYC).", "CCSD(T) in a triple-zeta basis, and MP2 in that and a quadruple-zeta one, in PySCF, 2 runs (4 to 5 atoms): 16 to 24 s each on 4 vCPUs (AMD EPYC)."]}